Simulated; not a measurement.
{"material": "P6₃/m Nb₃Te₄(10-10) on Fm-3m CdF₂(110)", "family": "metals on semiconductors and insulators", "design": {"substrate": "CdF2", "film": "Nb3Te4", "fit": 1}, "method": "One abrupt interface between two stoichiometric slabs in vacuum, at 0 K, with the film strained to the substrate. Indices are on the axes of each space group's standard setting. Each crystal was relaxed beforehand in r²SCAN+rVV10 in VASP. The learned potential PET-MAD ranked its faces and endings, and with D3 chose the arrangement, and but for magnetic metals and some other magnets set the film's thinning and inner displacements and each slab's far face, which DFT holds as they are. r²SCAN+rVV10 in our DFT code (PAW, 480 eV, dipole correction) relaxed up to 6 Å on each side of the interface, and the same atoms of each slab alone, for up to three pairs of endings. The values are those of the pair with the highest work of separation less the cost of its two cuts, which is the potential's less what the bare slabs gain in DFT. Band edges are those of the unstrained bulk crystals in HSE06, plus any spin–orbit shift from r²SCAN in VASP, lined up by the atoms' potentials in each slab's middle, and followed to the interface along any field there.", "check_against_measurements": {"summary": "The barriers were compared with published measurements on 249 pairs, whatever face was measured and with a pair's two barriers related by its measured gap, and were 0.45 eV off for electrons and 0.53 for holes (root mean square), with the largest misses on wide gaps. Their differences between two substrates under one metal beat predicting none, though for electrons only narrowly without the gaps of over 5 eV, but those between two metals on one substrate didn't: they were 0.44 eV off against 0.38, though 70% of those measured at 0.2 eV or more had the right sign. The works were compared with those of 62 pairs, mostly from liquid drops on ceramics or glass and then raised by 28% (the median by which the solid metals' calculated surface energies exceed their liquids' measured surface tensions), and were 0.76 J/m² too high on average, most of all on nitrides, SiC and diamond, and their differences were worse than predicting none (1.04 against 0.54 J/m²). The dipole is unchecked. Where two metals' barriers were calculated to differ by 0.65 eV or more, the measured difference was typically a third of that, so a ranking of metals is the calculation's, and may not hold in real contacts. The 25 electron barriers that were calculated at 0.6 eV or less, with 1.5 eV or more for holes, were 0.5 eV too low on average. About a fifth of the library was added after this comparison: most of its magnets, ordered alloys and semimetals, every crystal of over 24 atoms, and those with Pr, Nd or a noble gas. Eleven electron barriers with those metals, seven of them Cr's, were then 0.77 eV off, or 0.43 without Cr on BN, which was 2.2 eV too low. Three more were stopped unfinished.", "properties": {"electron barrier": {"bar": "missed, with an error in a change of substrate of 0.63 eV, against a bar of 0.40 and 1.31 for predicting no change", "least_change_taken_as_resolved": "0.65 eV"}, "hole barrier": {"bar": "missed, with an error in a change of substrate of 0.80 eV, against a bar of 0.40 and 1.71 for predicting no change", "least_change_taken_as_resolved": "0.8 eV"}}, "failed": {"a barrier's change between two metals on one substrate": "an error of 0.44 eV, against a bar of 0.40 and 0.38 for predicting no change", "work of separation": "an error in a change of 1.04 J/m², against a bar of 0.45 and 0.54 for predicting no change"}}, "known_limit": "Against measurements of liquid metals on crystals with a gap, this method's works of separation did worse than predicting no change. They are those of ideal, clean faces, and can be many times the measured ones, above all on diamond, SiC and nitrides. Our DFT code often warns that a k-mesh, which is shifted off Γ, lacks the crystal's symmetry. For 107 bulk crystals with that warning, the HSE06 gaps were within 0.1 eV of VASP's. Its effect on the slabs is untested.", "warnings": ["Nothing tests how far the two crystals would react in time, or whether this interface could be grown. Other faces, endings or oxygen contents can give very different values."], "caution": "Some of these results are doubtful; see the notes after them.", "substrate": {"formula": "CdF2", "space_group": "Fm-3m", "lattice_lengths_A": [5.378, 5.378, 5.378], "face": "(110)", "cells_in_the_ending": 1, "outer_planes_before_relaxing": "CdF₂, CdF₂ at 1.9 Å", "on_the_relaxed_bare_face": "each element's outermost atom lies at a depth of 0.0 Å for F and 0.2 Å for Cd", "hse06_gap_eV": 5.22, "r2scan_rvv10_gap_without_spin_orbit_coupling_eV": 3.74, "spin_orbit_coupling_included": true, "bare_ionisation_energy_eV": 8.98, "bare_electron_affinity_eV": 3.76}, "film": {"formula": "Nb3Te4", "space_group": "P6_3/m", "lattice_lengths_A": [10.752, 10.752, 3.648], "face": "(10-10)", "cells_in_the_ending": 1, "outer_planes_before_relaxing": "Nb, Te at 0.3 Å, Te at 1.5 Å, Nb at 1.9 Å", "on_the_relaxed_bare_face": "each element's outermost atom lies at a depth of 0.0 Å for Nb and 0.0 Å for Te", "note": "The lattice lengths are the unstrained crystal's, and the bare levels the strained film's.", "bare_work_function_eV": 3.79}, "fit": "1 cell of Nb₃Te₄(10-10) on 2 of CdF₂(110), with [0001] along [1-10], in 40.9 Å² and 88 atoms; the film is strained by +4.2% and +0.1% in the plane and −2.5% along its normal", "values": {"electron_barrier_eV": 0.19, "hole_barrier_eV": 5.04, "work_of_separation_J_per_m2": 1.2, "shortest_distance_across_A": 2.11, "interface_dipole_eV": -0.16}, "standard_errors": {"electron_barrier_eV": 0.2, "hole_barrier_eV": 0.2, "interface_dipole_eV": 0.2}, "definitions": {"electron_barrier_eV": "The substrate's conduction edge less the Fermi level.", "hole_barrier_eV": "The Fermi level less the substrate's valence edge.", "work_of_separation_J_per_m2": "The energy to part the interface into two relaxed slabs, with the film still strained.", "shortest_distance_across_A": "The shortest distance between an atom of the substrate and one of the film.", "interface_dipole_eV": "How far joining raises the film's levels against the substrate's, from where a common vacuum level puts them.", "standard_errors": "Rough allowances for tied endings, a field in a slab, charge in r²SCAN's bands or a semimetal's gap on the k-mesh. They aren't statistical, and leave out the method's own error."}, "search": ["the learned potential PET-MAD, with D3's dispersion, relaxed 32 placings of 2 pairs of endings, and has a work of separation of 1.51 J/m² for this one", "CdF₂ ends, before relaxing and in one cell of its face, in CdF₂, CdF₂ at 1.9 Å", "Nb₃Te₄ ends, before relaxing and in one cell of its face, in Nb, Te at 0.3 Å, Te at 1.5 Å, Nb at 1.9 Å"], "other_endings": ["in the same DFT with Nb₃Te₄ ending in Te, Te₂ at 0.6 Å, Nb at 1.1 Å, Nb₂ at 2.1 Å, which ranks 0.57 J/m² behind: electron barrier 0.35 eV, hole barrier 4.88 eV, dipole +0.69 eV and work of separation 0.64 J/m², with a bare work function of 4.79 eV for Nb₃Te₄ and Nb–F nearest across (its joined cell's furthest atom, of F, moved 1.52 Å; less sure, for charge in r²SCAN's own bands and a rearranged joined cell)"], "bonding": "shortest distance across 2.11 Å (Nb–F, the film's atom first); contacts within 1.17 times their covalent radii and 0.7 Å of both atoms' shortest: Nb–F 4.9 per nm² at 2.11–2.20 Å, Te–Cd 4.9 per nm² at 2.85–3.30 Å", "structure": {"cell_A": [[3.803, 0.0, 0.0], [0.0, 10.757, 0.0], [0.0, 0.0, 50.4]], "symbols": "Cd F F Cd F F Cd F F Cd F F Cd F F Cd F F Cd F F Cd F F Cd F F Cd F F Cd F F Cd F F Cd F F Cd F F Cd F F Cd F F Cd F F Cd F F Cd F F Cd F F Te Te Te Nb Nb Nb Nb Te Te Te Nb Te Te Nb Te Te Te Nb Nb Nb Nb Te Te Te Nb Te Te Nb", "substrate_atoms": 60, "positions_from_the_learned_potential_A": [[1.9, 2.69, 7.53], [3.8, 3.96, 7.34], [0.0, 1.42, 7.34], [3.8, 10.76, 9.18], [1.9, 1.32, 9.31], [1.9, 4.06, 9.32], [1.9, 2.69, 11.2], [3.8, 4.03, 11.16], [3.8, 1.34, 11.16], [0.0, 5.38, 13.06], [1.9, 1.34, 13.06], [1.9, 4.03, 13.06], [1.9, 2.69, 14.97], [0.0, 4.03, 14.97], [0.0, 1.34, 14.97], [0.0, 0.0, 16.87], [1.9, 1.34, 16.87], [1.9, 4.03, 16.87], [1.9, 2.69, 18.77], [0.0, 4.03, 18.77], [0.0, 1.34, 18.77], [0.01, 10.73, 20.59], [1.89, 1.35, 20.72], [1.87, 4.06, 20.76], [1.84, 2.69, 22.53], [3.71, 3.97, 22.82], [3.77, 1.32, 22.67], [0.14, 10.64, 24.36], [1.84, 1.67, 24.62], [1.61, 4.11, 25.03], [1.9, 8.07, 7.53], [3.8, 9.34, 7.34], [0.0, 6.8, 7.34], [3.8, 5.38, 9.18], [1.9, 6.7, 9.31], [1.9, 9.44, 9.32], [1.9, 8.07, 11.2], [3.8, 9.41, 11.16], [3.8, 6.72, 11.16], [0.0, 10.76, 13.06], [1.9, 6.72, 13.06], [1.9, 9.41, 13.06], [1.9, 8.07, 14.97], [0.0, 9.41, 14.97], [0.0, 6.72, 14.97], [0.0, 5.38, 16.87], [1.9, 6.72, 16.87], [1.9, 9.41, 16.87], [1.9, 8.07, 18.77], [0.0, 9.41, 18.77], [0.0, 6.72, 18.77], [3.79, 5.4, 20.6], [1.9, 6.71, 20.69], [1.93, 9.42, 20.67], [1.95, 8.05, 22.53], [0.09, 9.36, 22.49], [0.0, 6.69, 22.56], [3.71, 5.51, 24.47], [1.86, 6.66, 24.53], [2.07, 9.53, 24.29], [1.33, 5.44, 43.06], [3.23, 2.11, 42.75], [3.23, 8.9, 42.63], [1.32, 0.1, 41.89], [3.23, 6.06, 41.13], [1.32, 3.58, 41.03], [3.23, 9.73, 39.95], [1.33, 0.99, 39.34], [1.33, 7.53, 39.54], [3.23, 4.22, 39.08], [3.23, 6.74, 37.46], [3.23, 9.49, 37.04], [1.32, 5.32, 35.96], [1.33, 8.07, 35.55], [1.33, 10.71, 34.03], [3.23, 7.39, 33.46], [3.23, 3.2, 33.49], [1.33, 5.21, 33.01], [3.23, 0.49, 32.04], [1.33, 8.93, 31.89], [3.24, 4.22, 30.9], [1.34, 6.22, 30.41], [1.33, 2.05, 30.46], [3.22, 9.48, 29.92], [3.22, 1.44, 28.33], [3.32, 4.17, 27.76], [1.26, 10.57, 27.08], [1.44, 2.52, 26.49]], "relaxed_positions_A": [[1.9, 2.69, 7.53], [3.8, 3.96, 7.34], [0.0, 1.42, 7.34], [3.8, 10.76, 9.18], [1.9, 1.32, 9.31], [1.9, 4.06, 9.32], [1.9, 2.69, 11.2], [3.8, 4.03, 11.16], [3.8, 1.34, 11.16], [0.0, 5.38, 13.06], [1.9, 1.34, 13.06], [1.9, 4.03, 13.06], [1.9, 2.69, 14.97], [0.0, 4.03, 14.97], [0.0, 1.34, 14.97], [0.0, 0.0, 16.87], [1.9, 1.34, 16.87], [1.9, 4.03, 16.87], [1.9, 2.69, 18.77], [0.0, 4.03, 18.77], [0.0, 1.34, 18.77], [0.02, 10.73, 20.65], [1.92, 1.36, 20.69], [1.87, 4.04, 20.71], [1.88, 2.7, 22.56], [3.73, 4.0, 22.71], [3.85, 1.29, 22.62], [0.09, 10.61, 24.36], [2.06, 1.6, 24.55], [1.68, 4.0, 24.75], [1.9, 8.07, 7.53], [3.8, 9.34, 7.34], [0.0, 6.8, 7.34], [3.8, 5.38, 9.18], [1.9, 6.7, 9.31], [1.9, 9.44, 9.32], [1.9, 8.07, 11.2], [3.8, 9.41, 11.16], [3.8, 6.72, 11.16], [0.0, 10.76, 13.06], [1.9, 6.72, 13.06], [1.9, 9.41, 13.06], [1.9, 8.07, 14.97], [0.0, 9.41, 14.97], [0.0, 6.72, 14.97], [0.0, 5.38, 16.87], [1.9, 6.72, 16.87], [1.9, 9.41, 16.87], [1.9, 8.07, 18.77], [0.0, 9.41, 18.77], [0.0, 6.72, 18.77], [3.78, 5.38, 20.67], [1.89, 6.7, 20.67], [1.93, 9.41, 20.64], [1.92, 7.99, 22.58], [0.06, 9.32, 22.45], [-0.02, 6.65, 22.59], [3.69, 5.44, 24.56], [1.82, 6.62, 24.54], [2.03, 9.47, 24.25], [1.27, 5.6, 43.01], [3.17, 2.28, 42.7], [3.17, 9.06, 42.58], [1.27, 0.26, 41.84], [3.17, 6.22, 41.08], [1.27, 3.74, 40.98], [3.17, 9.89, 39.9], [1.27, 1.16, 39.29], [1.27, 7.69, 39.49], [3.17, 4.38, 39.03], [3.17, 6.9, 37.41], [3.17, 9.65, 36.99], [1.27, 5.48, 35.91], [1.27, 8.23, 35.49], [1.27, 10.88, 33.97], [3.17, 7.56, 33.41], [3.17, 3.37, 33.44], [1.27, 5.37, 32.95], [3.17, 0.66, 31.98], [1.27, 9.1, 31.84], [3.19, 4.41, 30.87], [1.29, 6.39, 30.35], [1.28, 2.22, 30.38], [3.15, 9.64, 29.88], [3.15, 1.46, 28.29], [3.35, 4.22, 27.6], [1.16, 10.58, 27.01], [1.46, 2.51, 26.36]], "largest_force_eV_per_A": 0.067}, "notes_on_the_results": {"warnings": ["The Fermi level has reached r²SCAN's own conduction band, whose carriers hold it back, so the barriers are less sure. The edges are read just behind the relaxed atoms."]}, "run_times": ["structure search with the learned potential PET-MAD and D3 (88 atoms): 250 s on 16 vCPUs (AMD EPYC).", "r²SCAN+rVV10 potentials and edges of a bulk crystal in our DFT code (3 atoms): 8 s on 16 vCPUs (AMD EPYC).", "HSE06 band edges of a bulk crystal in our DFT code (3 atoms): 5 s on 16 vCPUs (AMD EPYC).", "r²SCAN+rVV10 relaxation of a slab in our DFT code, 5 runs (28 to 88 atoms): 26 to 185 s each on 16 vCPUs (AMD EPYC).", "r²SCAN+rVV10 single point of a slab in our DFT code, 5 runs (28 to 88 atoms): 28 to 306 s each on 16 vCPUs (AMD EPYC)."]}